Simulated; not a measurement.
{"series": "Adsorption of O3 on GaN(10-10)", "what_changes": "how the surface is ended", "about": "These values are gathered from the members' own records, and the series may have further members that aren't given here. A pair of members is compared in the methods that have both. The methods disagree on it if two put it in opposite orders, each by more than any stated margin, and it's otherwise too close to tell if one is within that margin. Signs are counted likewise. A percentage is null where the mean size is within the margin. Agreement between methods doesn't show that they're right.", "quantities": [{"quantity": "adsorption energy, in eV", "methods_and_checks": ["Plane-wave PAW DFT, with one adsorbate in a periodic slab's cell. A learned potential proposed the poses, r²SCAN+rVV10 relaxed the best, and the other functionals took its lowest structure, which they relaxed again on metals and left as it was elsewhere, so another form may be lower in them. Each value is for the lowest structure found in which the adsorbate stays whole, counted from the clean slab and the free adsorbate, and is negative for binding. A member that reacted in every start, or in effect in its lowest structure, is missing. Reactions weren't searched for and no barrier was calculated, so a member with no remark on a lower product may be only metastable too. Members can also differ in their cell, as each one's coverage shows, and unlike surfaces in their slab's thickness and in how fully they're ended."], "members": [{"member": "bare GaN(10-10)", "note": "1.0 per nm²; O bonded to the surface's Ga at 1.85 Å; the search also met a lower product of a reaction, at -3.20 eV in r²SCAN+rVV10; its class is unchecked against measurements", "r²SCAN+rVV10": -2.69, "rev-vdW-DF2": -2.35, "RPBE-D3": -2.04, "HSE06-D3": -2.7, "ωB97M-V": -2.93}, {"member": "GaN(10-10), with one F on each top Ga and one H on each top N", "note": "1.0 per nm²; hydrogen-bonded; its class is unchecked against measurements", "r²SCAN+rVV10": -0.46, "rev-vdW-DF2": -0.36, "RPBE-D3": -0.33, "HSE06-D3": -0.35, "ωB97M-V": -0.42}, {"member": "GaN(10-10), with one NH₂ on each top Ga and one H on each top N", "note": "1.0 per nm²; hydrogen-bonded; the search also met a lower product of a reaction, at -1.66 eV in r²SCAN+rVV10; its class is unchecked against measurements", "r²SCAN+rVV10": -0.72, "rev-vdW-DF2": -0.67, "RPBE-D3": -0.62, "HSE06-D3": -0.29, "ωB97M-V": -0.18}, {"member": "GaN(10-10), with one OH on each top Ga and one H on each top N", "note": "1.0 per nm²; hydrogen-bonded; its class is unchecked against measurements", "r²SCAN+rVV10": -0.49, "rev-vdW-DF2": -0.39, "RPBE-D3": -0.35, "HSE06-D3": -0.27, "ωB97M-V": -0.35}], "agreement": {"margin": 0.05, "all methods": {"on_each_member's_sign": {"agree": 4, "disagree": 0}, "on_each_pair's_order": {"agree": 3, "disagree": 2, "too_close_to_tell": 1}}, "rev-vdW-DF2 against r²SCAN+rVV10": {"on_each_member's_sign": {"agree": 4, "disagree": 0}, "on_each_pair's_order": {"agree": 5, "disagree": 0, "too_close_to_tell": 1}, "mean_difference": 0.147, "mean_absolute_difference_as_percent_of_the_mean_size": 13.5, "mean_absolute_difference_in_changes_between_members_as_percent_of_their_mean_size": 12.6}, "RPBE-D3 against r²SCAN+rVV10": {"on_each_member's_sign": {"agree": 4, "disagree": 0}, "on_each_pair's_order": {"agree": 5, "disagree": 0, "too_close_to_tell": 1}, "mean_difference": 0.255, "mean_absolute_difference_as_percent_of_the_mean_size": 23.4, "mean_absolute_difference_in_changes_between_members_as_percent_of_their_mean_size": 24.0}, "HSE06-D3 against r²SCAN+rVV10": {"on_each_member's_sign": {"agree": 4, "disagree": 0}, "on_each_pair's_order": {"agree": 3, "disagree": 1, "too_close_to_tell": 2}, "mean_difference": 0.187, "mean_absolute_difference_as_percent_of_the_mean_size": 17.7, "mean_absolute_difference_in_changes_between_members_as_percent_of_their_mean_size": 20.7}, "ωB97M-V against r²SCAN+rVV10": {"on_each_member's_sign": {"agree": 4, "disagree": 0}, "on_each_pair's_order": {"agree": 3, "disagree": 2, "too_close_to_tell": 1}, "mean_difference": 0.12, "mean_absolute_difference_as_percent_of_the_mean_size": 22.0, "mean_absolute_difference_in_changes_between_members_as_percent_of_their_mean_size": 35.3}}}]}